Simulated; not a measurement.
{"reaction": "Cu(hfac)(vtms) + BH3 → CuH(vtms) + BH2OC(CF3)(CHC(CF3)(O))", "what": "Exchange of ligands in the gas: hfac on Cu changes places with H on the B of BH3.", "abbreviations": {"vtms": "vinyltrimethylsilane, SiC5H12", "hfac": "hexafluoroacetylacetonate, C5HO2F6"}, "about": "One reaction of two uncharged molecules in the gas. The first is a precursor for atomic layer or chemical vapour deposition, a fragment of one or the product of its earlier exchanges, and the other a co-reactant, etchant, by-product or radical that it may meet. Such reactions run where doses overlap, and are only analogues of those on a surface. The reaction was listed by rule, so the same pair may react faster in another way, and its molecules may never have been made. Each is taken as a monomer, though some, such as BH3 and many of Al's, dimerise. Formulas show which atoms are joined, and no multiple bonds.", "method": {"program": "PySCF 2.15.1, in Gaussian basis sets with density fitting. Elements beyond Kr have scalar-relativistic core potentials, and lighter ones no relativity.", "search": "The learned potential OrbMol-v2 searched each molecule's shapes, conformers and spins. It sought the path from random guesses with the bonds half made, and by drawing the free molecules together, and followed each saddle down on both sides. Isomers of one complex are taken to interconvert freely.", "structures": "The lowest few forms of each molecule and the lowest path's saddles were relaxed in ωB97X-D3(BJ), in def2-TZVP with def2-SVP on C and H. So were that path's intermediates, and the reactants' complex and the deepest one where the potential binds them by over 34 kJ/mol, in one whole spin. That functional also gave the harmonic vibrations (by finite differences), the dipoles, the Mayer bond orders and the Hirshfeld charges, whose free atoms are spherical, spin-restricted Hartree–Fock ones.", "energies": "Single points on those structures in def2-TZVPD, with no counterpoise correction. ωB97M-V is the main method, and each molecule has the spin that is lowest in it. Open shells are unrestricted, and so is a singlet saddle, pair's complex or molecule with a partly filled d shell, where ωB97X-D3(BJ) finds that lower. Those states were tested for stability only in that functional, from which the others start. The d⁰ molecules of Cr, Ru and Os were tested too, unless a doubt says otherwise, but are taken as open shells only where all four functionals prefer that by 8 kJ/mol or more, since exact exchange favours it. Other singlet molecules are restricted and untested. r²SCAN has no exact exchange, and usually puts barriers too low. Spin–orbit coupling is left out, but for the levels of free O, OH and halogen atoms, which are from separate first-order PBE0 runs in our DFT code.", "thermal_terms": "Ideal gases at 1 bar, of rigid rotors with unscaled harmonic vibrations, each in one conformer. The entropy of modes under about 100 cm⁻¹ is damped by Grimme's formula. All the methods share these terms.", "rates": "Transition-state theory from the free reactants over each saddle, with Eckart's tunnelling. That is in series with their meeting, as hard spheres 5 Å across, and with the products' parting, by detailed balance with such a meeting (or for a single product, with its falling apart at kT/h). They're forward rates, in the limit of high pressure, with any complex in a steady state. An error of 10 kJ/mol changes one eightfold at 300 °C. The shared entropies' error can be tenfold too, and isn't in the spread."}, "known_errors": ["Against measurements on small molecules, ωB97M-V missed three of our five marks. Its reaction enthalpies are off by 7 kJ/mol on average (8%) in 27 cases with no transition metal, which passed, and by 20 (24%) in 14 with one, which missed. Its 16 rates of abstraction are off threefold on average, which passed. Its 12 other rates are off twentyfold, and their changes between like cases by 106%, which missed. The worst are its only two of transition metals: Ti(NMe2)4 with NH3 is ten million times too slow, for no known reason, and Fe(CO)4 with H2, which changes spin, 20,000 times too fast. Its 20 activation energies are off by 7 kJ/mol (42%), which missed. In that order CCSD(T), which lacks that Ti case, is off by 6%, 16%, elevenfold, eightfold and 21%. Four more cases have no calculated rate. Nearly all the rates are of silanes and germanes, and none is of Mo, W, Ru, Rh or Ir, nor of an exchange between centres, a silylation, an addition to an oxo or a transfer of O.", "In 47 random cases with a rate, most of them small, a separate search from other random starts gave one over ten times higher in 1 (2%), by 300,000 times, and over ten times lower in 2.", "DFT refines only the potential's lowest saddle for a stage, unless that fails. "], "molecules": {"Cu(hfac)(vtms)": {"spin": "singlet", "reacting_bonds": ["Cu–O 1.97 Å, order 0.43; summed over that group's 2 donor atoms, 0.84"], "charges_e": ["Cu +0.46"], "dipole_D": 4.08, "symmetry_number": 1}, "BH3": {"spin": "singlet", "reacting_bonds": ["B–H 1.20 Å, order 0.98"], "charges_e": ["B +0.18"], "dipole_D": 0.0, "symmetry_number": 6}, "CuH(vtms)": {"spin": "singlet", "reacting_bonds": ["Cu–H 1.53 Å, order 0.97"], "charges_e": ["Cu +0.21"], "dipole_D": 4.7, "symmetry_number": 1}, "BH2OC(CF3)(CHC(CF3)(O))": {"spin": "singlet", "reacting_bonds": ["B–O 1.55 Å, order 0.76; summed over that group's 2 donor atoms, 1.52"], "charges_e": ["B +0.09"], "dipole_D": 2.41, "symmetry_number": 1}}, "reaction_enthalpy_at_298_K_kJ_mol": {"ωB97M-V": 21.2, "PW6B95-D3(BJ)": 17.9, "PBE0-D3(BJ)": 19.1, "r²SCAN-D4": 32.4, "range": "14.5 kJ/mol, 64% of their mean size", "signs": "agree"}, "of_which_zero_point_kJ_mol": 8.6, "reaction_entropy_at_298_K_J_mol_K": 36.5, "ωB97M-V_reaction_free_energy_at_1_bar_kJ_mol": {"100 °C": 6.5, "200 °C": 1.6, "300 °C": -3.5, "400 °C": -8.7}, "paths": [{"whole_spin": "singlet", "tries": 232, "path": "The lowest found. A lower one may exist.", "stages": [{"no_barrier": "On the potential the free reactants can fall together into an intermediate with both the old and the new bonds with no barrier. ωB97X-D3(BJ) single points at 24 places on that approach, from +5 to -81 kJ/mol over those molecules in their lowest spins, show none over 4 kJ/mol, though one between two of them wouldn't show, and that functional and basis tend to bind more than ωB97M-V does."}, {"saddle_between": "an intermediate with both the old and the new bonds and the products' complex, by descents in DFT", "imaginary_mode_cm-1": "32i", "enthalpy_over_the_free_reactants_at_298_K_kJ_mol": {"ωB97M-V": -54.1, "PW6B95-D3(BJ)": -59.3, "PBE0-D3(BJ)": -64.0, "r²SCAN-D4": -48.3, "range": "15.7 kJ/mol, 28% of their mean size", "signs": "agree"}, "of_which_zero_point_kJ_mol": 15.2, "entropy_at_298_K_J_mol_K": -163.3, "parting": ["Cu–O 3.04 Å, order 0.00", "B–H 1.28 Å, order 0.61"], "forming": ["Cu–H 1.73 Å, order 0.37", "B–O 1.49 Å, order 0.88"], "other_bonds_between_the_two": ["Cu–B 2.10 Å, order 0.38", "Cu–H 1.75 Å, order 0.36"], "charge_on_the_first_reactants_atoms_e": 0.29, "structure_Å": "Cu 0.00 0.00 0.00; C 0.74 -1.81 0.64; H 1.19 -1.57 1.61; H 1.43 -2.15 -0.13; C -0.63 -1.91 0.50; H -1.00 -2.32 -0.44; Si -1.82 -1.71 1.96; C -1.19 -0.32 3.04; H -1.17 0.63 2.49; H -0.18 -0.53 3.42; H -1.86 -0.19 3.90; C -1.75 -3.33 2.91; H -2.06 -4.18 2.27; H -2.43 -3.30 3.77; H -0.74 -3.54 3.28; C -3.53 -1.42 1.31; H -3.85 -2.25 0.65; H -4.26 -1.36 2.14; H -3.59 -0.48 0.74; O -2.51 1.70 0.73; C -2.90 2.78 0.33; C -2.11 3.97 0.05; H -2.65 4.90 -0.12; C -0.75 4.01 0.10; O 0.09 3.02 0.25; C -0.03 5.36 0.02; F 0.67 5.58 1.15; F -0.88 6.40 -0.13; F 0.83 5.38 -1.01; C -4.43 2.97 0.12; F -4.69 3.33 -1.15; F -5.11 1.84 0.38; F -4.91 3.94 0.93; B 0.27 1.94 -0.75; H -0.79 1.24 -0.92; H 0.60 2.34 -1.84; H 1.22 1.22 -0.29"}], "lowest_complexes_found": [{"what": "an intermediate with both the old and the new bonds", "enthalpy_over_the_free_reactants_at_298_K_kJ_mol": {"ωB97M-V": -81.4, "PW6B95-D3(BJ)": -89.2, "PBE0-D3(BJ)": -92.8, "r²SCAN-D4": -85.2, "range": "11.4 kJ/mol, 13% of their mean size", "signs": "agree"}, "entropy_at_298_K_J_mol_K": -159.7, "parting": ["Cu–O 2.08 Å, order 0.28", "B–H 1.27 Å, order 0.63"], "forming": ["Cu–H 1.74 Å, order 0.33", "B–O 1.52 Å, order 0.76"], "other_bonds_between_the_two": ["Cu–B 2.16 Å, order 0.37", "Cu–H 1.88 Å, order 0.22"], "charge_on_the_first_reactants_atoms_e": 0.3}, {"what": "the reactants' complex", "enthalpy_over_the_free_reactants_at_298_K_kJ_mol": {"ωB97M-V": -53.7, "PW6B95-D3(BJ)": -50.6, "PBE0-D3(BJ)": -55.7, "r²SCAN-D4": -45.3, "range": "10.4 kJ/mol, 20% of their mean size", "signs": "agree"}, "entropy_at_298_K_J_mol_K": -155.2, "parting": ["Cu–O 2.10 Å, order 0.30; summed over that group's 2 donor atoms, 0.61", "B–H 1.25 Å, order 0.80"], "forming": ["Cu–H 1.88 Å, order 0.18", "B–O 3.03 Å, order 0.00"], "other_bonds_between_the_two": ["C–B 1.75 Å, order 0.65"], "charge_on_the_first_reactants_atoms_e": 0.37}]}], "rates": {"°C": [100, 200, 300, 400], "log10_rate_constant_cm3_per_molecule_and_s": {"ωB97M-V": [-10.6, -9.9, -10.0, -10.5], "PW6B95-D3(BJ)": [-10.2, -9.6, -9.7, -10.2], "PBE0-D3(BJ)": [-10.3, -9.7, -9.5, -9.9], "r²SCAN-D4": [-12.1, -11.0, -10.6, -11.0], "range": [1.9, 1.4, 1.1, 1.1]}, "ωB97M-V_log10_chance_per_collision": [-1.4, -0.7, -0.9, -1.4], "ωB97M-V_limited_at_300_°C_by": "a saddle", "ωB97M-V_tunnelling_factor_at_the_highest_saddle": [1.0, 1.0, 1.0, 1.0]}, "doubts": ["Some of these results are doubtful; see the notes after them."], "notes_on_the_results": {"doubts": ["Its highest saddle lies below the free reactants in electronic energy, where transition-state theory overstates the rate."]}, "run_times": ["search over shapes, conformers and spins, with the learned potential OrbMol-v2 (33 atoms): 151 s on 16 vCPUs (AMD EPYC).", "ωB97X-D3(BJ) relaxations and vibrations, and single points in four functionals, in PySCF (33 atoms): 8,057 s on 32 vCPUs (AMD EPYC).", "search over shapes, conformers and spins, with the learned potential OrbMol-v2, 3 runs (4 to 20 atoms): 12 to 94 s each on 4 vCPUs (AMD EPYC).", "ωB97X-D3(BJ) relaxations and vibrations, and single points in four functionals, in PySCF (4 atoms): 14 s on 4 vCPUs (AMD EPYC).", "ωB97X-D3(BJ) relaxations and vibrations, and single points in four functionals, in PySCF (20 atoms): 1,441 s on 8 vCPUs (AMD EPYC).", "ωB97X-D3(BJ) relaxations and vibrations, and single points in four functionals, in PySCF (17 atoms): 942 s on 16 vCPUs (Intel Xeon).", "search for a reaction's path, with the learned potential OrbMol-v2, 2 runs (37 atoms): 1,506 to 3,664 s each on 16 vCPUs (AMD EPYC, Intel Xeon).", "ωB97X-D3(BJ) single points along a path, in PySCF (37 atoms): 2,327 s on 32 vCPUs (Intel Xeon).", "ωB97X-D3(BJ) saddle search and vibrations, and single points in four functionals, in PySCF (37 atoms): 35,147 s on 32 vCPUs (Intel Xeon).", "ωB97X-D3(BJ) relaxation of a complex, its vibrations, and single points in four functionals, in PySCF, 2 runs (37 atoms): 12,809 to 13,020 s each on 32 vCPUs (AMD EPYC, Intel Xeon)."]}